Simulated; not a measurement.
{"material": "P6/mmm ScB₂(10-11) on R-3c Fe₂O₃(0001)", "family": "metals on semiconductors and insulators", "design": {"substrate": "Fe2O3", "film": "ScB2", "fit": 1}, "method": "One abrupt interface between two stoichiometric slabs in vacuum, at 0 K, with the film strained to the substrate. Indices are on the axes of each space group's standard setting. Each crystal was relaxed beforehand in r²SCAN+rVV10 in VASP. The learned potential PET-MAD ranked its faces and endings, and with D3 chose the arrangement, and but for magnetic metals and some other magnets set the film's thinning and inner displacements and each slab's far face, which DFT holds as they are. r²SCAN+rVV10 in our DFT code (PAW, 480 eV, dipole correction) relaxed up to 6 Å on each side of the interface, and the same atoms of each slab alone, for up to three pairs of endings. The values are those of the pair with the highest work of separation less the cost of its two cuts, which is the potential's less what the bare slabs gain in DFT. Band edges are those of the unstrained bulk crystals in HSE06, plus any spin–orbit shift from r²SCAN in VASP, lined up by the atoms' potentials in each slab's middle, and followed to the interface along any field there.", "check_against_measurements": {"summary": "The barriers were compared with published measurements on 249 pairs, whatever face was measured and with a pair's two barriers related by its measured gap, and were 0.45 eV off for electrons and 0.53 for holes (root mean square), with the largest misses on wide gaps. Their differences between two substrates under one metal beat predicting none, though for electrons only narrowly without the gaps of over 5 eV, but those between two metals on one substrate didn't: they were 0.44 eV off against 0.38, though 70% of those measured at 0.2 eV or more had the right sign. The works were compared with those of 62 pairs, mostly from liquid drops on ceramics or glass and then raised by 28% (the median by which the solid metals' calculated surface energies exceed their liquids' measured surface tensions), and were 0.76 J/m² too high on average, most of all on nitrides, SiC and diamond, and their differences were worse than predicting none (1.04 against 0.54 J/m²). The dipole is unchecked. Where two metals' barriers were calculated to differ by 0.65 eV or more, the measured difference was typically a third of that, so a ranking of metals is the calculation's, and may not hold in real contacts. The 25 electron barriers that were calculated at 0.6 eV or less, with 1.5 eV or more for holes, were 0.5 eV too low on average. About a fifth of the library was added after this comparison: most of its magnets, ordered alloys and semimetals, every crystal of over 24 atoms, and those with Pr, Nd or a noble gas. Eleven electron barriers with those metals, seven of them Cr's, were then 0.77 eV off, or 0.43 without Cr on BN, which was 2.2 eV too low. Three more were stopped unfinished.", "properties": {"electron barrier": {"bar": "missed, with an error in a change of substrate of 0.63 eV, against a bar of 0.40 and 1.31 for predicting no change", "least_change_taken_as_resolved": "0.65 eV"}, "hole barrier": {"bar": "missed, with an error in a change of substrate of 0.80 eV, against a bar of 0.40 and 1.71 for predicting no change", "least_change_taken_as_resolved": "0.8 eV"}}, "failed": {"a barrier's change between two metals on one substrate": "an error of 0.44 eV, against a bar of 0.40 and 0.38 for predicting no change", "work of separation": "an error in a change of 1.04 J/m², against a bar of 0.45 and 0.54 for predicting no change"}}, "known_limit": "Against measurements of liquid metals on crystals with a gap, this method's works of separation did worse than predicting no change. They are those of ideal, clean faces, and can be many times the measured ones, above all on diamond, SiC and nitrides. Our DFT code often warns that a k-mesh, which is shifted off Γ, lacks the crystal's symmetry. For 107 bulk crystals with that warning, the HSE06 gaps were within 0.1 eV of VASP's. Its effect on the slabs is untested.", "warnings": ["HSE06 can miss a magnet's gap by over 1 eV. It makes those of iron(III)'s and chromium(III)'s oxides too wide, and those of manganese(II)'s compounds too narrow.", "Nothing tests how far the two crystals would react in time, or whether this interface could be grown. Other faces, endings or oxygen contents can give very different values."], "caution": "Some of these results are doubtful; see the notes after them.", "substrate": {"formula": "Fe2O3", "space_group": "R-3c", "lattice_lengths_A": [4.993, 4.993, 13.698], "face": "(0001)", "cells_in_the_ending": 1, "outer_planes_before_relaxing": "Fe, O₃ at 0.8 Å, Fe at 1.7 Å, Fe at 2.3 Å", "on_the_relaxed_bare_face": "each element's outermost atom lies at a depth of 0.0 Å for Fe and 0.3 Å for O", "space_group_note": "The group is that without the spins. The cell was relaxed in a magnetic order of lower symmetry.", "hse06_gap_eV": 3.44, "r2scan_rvv10_gap_without_spin_orbit_coupling_eV": 1.54, "spin_orbit_coupling_included": false, "bare_ionisation_energy_eV": 5.97, "bare_electron_affinity_eV": 2.52}, "film": {"formula": "ScB2", "space_group": "P6/mmm", "lattice_lengths_A": [3.143, 3.143, 3.53], "face": "(10-11)", "cells_in_the_ending": 1, "outer_planes_before_relaxing": "B, Sc at 0.4 Å, B at 0.7 Å, B at 2.2 Å", "on_the_relaxed_bare_face": "each element's outermost atom lies at a depth of 0.0 Å for B and 0.0 Å for Sc", "note": "The lattice lengths are the unstrained crystal's, and the bare levels the strained film's.", "bare_work_function_eV": 3.8}, "fit": "5 cells of ScB₂(10-11) on 3 of Fe₂O₃(0001), with [10-1-2] along [10-10], in 64.8 Å² and 240 atoms; the film is strained by −3.0% and −4.7% in the plane and +0.8% along its normal", "values": {"electron_barrier_eV": 0.93, "hole_barrier_eV": 2.51, "work_of_separation_J_per_m2": 3.01, "shortest_distance_across_A": 1.45, "interface_dipole_eV": 0.34}, "standard_errors": {}, "definitions": {"electron_barrier_eV": "The substrate's conduction edge less the Fermi level.", "hole_barrier_eV": "The Fermi level less the substrate's valence edge.", "work_of_separation_J_per_m2": "The energy to part the interface into two relaxed slabs, with the film still strained.", "shortest_distance_across_A": "The shortest distance between an atom of the substrate and one of the film.", "interface_dipole_eV": "How far joining raises the film's levels against the substrate's, from where a common vacuum level puts them."}, "search": ["the learned potential PET-MAD, with D3's dispersion, relaxed 32 placings, and has a work of separation of 2.64 J/m² for this one", "Fe₂O₃ ends, before relaxing and in one cell of its face, in Fe, O₃ at 0.8 Å, Fe at 1.7 Å, Fe at 2.3 Å", "ScB₂ ends, before relaxing and in one cell of its face, in B, Sc at 0.4 Å, B at 0.7 Å, B at 2.2 Å", "the potential has no spin, and was given Ga in place of Fe"], "other_endings": [], "bonding": "shortest distance across 1.45 Å (B–O, the film's atom first); contacts within 1.17 times their covalent radii and 0.7 Å of both atoms' shortest: B–O 1.5 per nm² at 1.45 Å, B–Fe 6.2 per nm² at 1.97–2.37 Å, Sc–O 15.4 per nm² at 2.11–2.71 Å, Sc–Fe 3.1 per nm² at 2.67–2.69 Å", "magnetism": ["bulk Fe₂O₃ is antiferromagnetic, with 3.9 µB on Fe, which came lowest from 10 collinear starts in VASP's r²SCAN before it was relaxed, by 102 meV for each magnetic atom; longer and non-collinear orders weren't tried, and the real crystal's may differ", "in our DFT code's spheres, which differ from VASP's, its magnetic atoms nearest the interface have 2.9 to 3.0 µB on Fe, against 3.3 µB on Fe at the bare face; inside the slab they have 3.7 µB on Fe", "Fe₂O₃'s cells are counted as magnetic ones, and its slab's moments needn't cancel", "with spins started as in the bulk, the joined cell has −2.1 µB, and its parts 0.0"], "moments_of_the_structures_atoms_bohr_magnetons": [3.32, -0.02, -0.02, -0.02, -3.63, -3.76, 0.04, 0.04, 0.04, 3.68, 3.69, -0.0, -0.0, -0.0, -3.68, -3.69, 0.01, 0.01, 0.01, 3.69, 3.69, -0.01, -0.01, -0.01, -3.69, -3.69, 0.01, 0.01, 0.01, 3.69, 3.69, -0.01, -0.01, -0.01, -3.69, -3.69, 0.01, -0.0, 0.01, 3.68, 3.67, -0.01, 0.01, -0.01, -3.52, -3.63, -0.06, -0.05, 0.02, 2.87, 3.32, -0.02, -0.02, -0.02, -3.63, -3.76, 0.04, 0.04, 0.04, 3.68, 3.69, -0.0, -0.0, -0.0, -3.68, -3.69, 0.01, 0.01, 0.01, 3.69, 3.69, -0.01, -0.01, -0.01, -3.69, -3.69, 0.01, 0.01, 0.01, 3.69, 3.69, -0.01, -0.01, -0.01, -3.69, -3.69, 0.01, 0.01, 0.01, 3.67, 3.67, 0.02, 0.0, 0.04, -3.71, -3.67, -0.04, -0.05, -0.06, 3.0, 3.32, -0.02, -0.02, -0.02, -3.63, -3.76, 0.04, 0.04, 0.04, 3.68, 3.69, -0.0, -0.0, -0.0, -3.68, -3.69, 0.01, 0.01, 0.01, 3.69, 3.69, -0.01, -0.01, -0.01, -3.69, -3.69, 0.01, 0.01, 0.01, 3.69, 3.69, -0.01, -0.01, -0.01, -3.69, -3.69, 0.0, 0.01, 0.01, 3.66, 3.67, -0.02, 0.01, 0.0, -3.59, -3.45, -0.03, -0.03, -0.11, 2.91, -0.0, -0.0, -0.0, -0.0, -0.0, 0.0, -0.0, 0.0, 0.0, 0.0, 0.0, 0.0, 0.0, -0.01, -0.0, 0.01, -0.0, -0.01, -0.0, -0.0, -0.0, -0.0, 0.0, -0.0, -0.0, 0.0, -0.0, 0.0, 0.0, 0.0, 0.0, -0.01, -0.01, 0.01, 0.02, -0.05, -0.0, -0.0, -0.0, 0.0, 0.0, 0.0, -0.0, -0.0, 0.0, -0.0, -0.0, -0.0, 0.0, -0.01, -0.0, 0.01, 0.04, -0.03, -0.0, -0.0, -0.0, -0.0, 0.0, 0.0, -0.0, -0.0, -0.0, -0.0, 0.0, -0.0, -0.0, -0.0, -0.0, 0.02, 0.01, -0.04, 0.0, 0.0, -0.0, -0.0, 0.0, 0.0, -0.0, 0.0, 0.0, 0.0, 0.0, -0.0, 0.0, -0.01, -0.0, 0.02, -0.0, 0.0], "structure": {"cell_A": [[0.0, 8.647, 0.0], [-7.489, -4.324, 0.0], [0.0, 0.0, 48.0]], "symbols": "Fe O O O Fe Fe O O O Fe Fe O O O Fe Fe O O O Fe Fe O O O Fe Fe O O O Fe Fe O O O Fe Fe O O O Fe Fe O O O Fe Fe O O O Fe Fe O O O Fe Fe O O O Fe Fe O O O Fe Fe O O O Fe Fe O O O Fe Fe O O O Fe Fe O O O Fe Fe O O O Fe Fe O O O Fe Fe O O O Fe Fe O O O Fe Fe O O O Fe Fe O O O Fe Fe O O O Fe Fe O O O Fe Fe O O O Fe Fe O O O Fe Fe O O O Fe Fe O O O Fe Fe O O O Fe B Sc B B Sc B B Sc B B Sc B B Sc B B Sc B B Sc B B Sc B B Sc B B Sc B B Sc B B Sc B B Sc B B Sc B B Sc B B Sc B B Sc B B Sc B B Sc B B Sc B B Sc B B Sc B B Sc B B Sc B B Sc B B Sc B B Sc B B Sc B B Sc B B Sc B", "substrate_atoms": 150, "positions_from_the_learned_potential_A": [[-4.99, 0.0, 6.97], [-1.67, 2.76, 7.09], [-4.05, 1.5, 7.09], [-1.77, 0.06, 7.09], [-4.99, 2.88, 7.98], [-2.5, 1.44, 8.34], [-5.77, 1.54, 9.33], [-3.45, 2.88, 9.33], [-5.76, 4.22, 9.33], [-2.5, 4.32, 10.2], [-4.99, 2.88, 10.74], [-4.23, 1.33, 11.57], [-1.53, 0.0, 11.57], [-6.72, 3.0, 11.57], [-2.5, 1.44, 12.41], [-4.99, 0.0, 13.02], [-3.26, 0.11, 13.86], [-0.96, 1.44, 13.86], [-3.26, 2.77, 13.86], [-4.99, 2.88, 14.69], [-2.5, 1.44, 15.3], [-4.23, 4.21, 16.14], [-6.53, 2.88, 16.14], [-4.23, 1.55, 16.14], [-2.5, 4.32, 16.98], [-4.99, 2.88, 17.59], [-3.26, 3.0, 18.42], [-3.46, 0.0, 18.42], [-5.76, 1.33, 18.42], [-2.5, 1.44, 19.26], [-4.99, 0.0, 19.87], [-1.73, 2.77, 20.71], [-4.03, 1.44, 20.71], [-1.73, 0.11, 20.71], [-4.99, 2.88, 21.54], [-2.5, 1.44, 22.15], [-5.76, 1.55, 22.99], [-3.46, 2.88, 22.99], [-5.76, 4.21, 22.99], [-2.5, 4.33, 23.79], [-4.97, 2.89, 24.37], [-4.22, 1.38, 25.3], [-1.51, -0.04, 25.19], [-6.67, 2.98, 25.21], [-2.46, 1.34, 26.07], [-4.97, 0.03, 26.58], [-3.27, 0.18, 27.43], [-1.01, 1.34, 27.46], [-3.32, 3.02, 28.1], [-5.25, 3.04, 28.12], [-7.49, -4.32, 6.97], [-4.16, -1.56, 7.09], [-6.55, -2.82, 7.09], [-4.26, 4.39, 7.09], [-7.49, -1.44, 7.98], [-4.99, -2.88, 8.34], [-0.77, 1.54, 9.33], [-5.94, -1.44, 9.33], [-0.77, 4.22, 9.33], [-4.99, -0.0, 10.2], [-0.0, 2.88, 10.74], [-6.72, -3.0, 11.57], [-4.03, 4.32, 11.57], [-1.73, 3.0, 11.57], [-4.99, -2.88, 12.41], [-7.49, -4.32, 13.02], [-5.76, 4.44, 13.86], [-3.46, 5.76, 13.86], [-5.76, -1.55, 13.86], [-0.0, 2.88, 14.69], [-4.99, -2.88, 15.3], [-6.72, -0.11, 16.14], [-1.53, 2.88, 16.14], [-6.72, -2.77, 16.14], [-4.99, -0.0, 16.98], [-7.49, -1.44, 17.59], [-5.76, -1.33, 18.42], [-5.95, 4.32, 18.42], [-0.77, 1.33, 18.42], [-4.99, -2.88, 19.26], [-7.49, -4.32, 19.87], [-4.23, -1.55, 20.71], [-6.53, -2.88, 20.71], [-4.23, 4.44, 20.71], [-0.0, 2.88, 21.54], [-4.99, -2.88, 22.15], [-0.77, 1.55, 22.99], [-5.95, -1.44, 22.99], [-0.77, 4.21, 22.99], [-5.0, -0.0, 23.77], [-0.0, 2.88, 24.36], [-6.72, -3.0, 25.2], [-4.04, 4.3, 25.37], [-1.77, 2.97, 25.34], [-4.98, -2.83, 26.17], [-7.46, 4.33, 26.5], [-5.87, 4.62, 27.5], [-3.35, 5.76, 27.6], [-5.75, -1.5, 27.33], [-7.49, -1.44, 27.91], [-2.5, 4.32, 6.97], [-6.66, 2.76, 7.09], [-1.56, 5.82, 7.09], [-6.76, 0.06, 7.09], [-2.5, 7.21, 7.98], [-0.0, 5.76, 8.34], [-3.27, 5.87, 9.33], [-0.95, 7.2, 9.33], [-3.27, -0.1, 9.33], [-0.0, 8.65, 10.2], [-2.5, -1.44, 10.74], [-1.73, 5.65, 11.57], [-6.53, 0.0, 11.57], [-4.23, -1.33, 11.57], [-0.0, 5.76, 12.41], [-2.5, 4.32, 13.02], [-0.77, 4.44, 13.86], [-5.95, 1.44, 13.86], [-0.77, 7.09, 13.86], [-2.5, -1.44, 14.69], [-7.49, 1.44, 15.3], [-1.73, -0.11, 16.14], [-4.03, -1.44, 16.14], [-1.73, 5.88, 16.14], [-0.0, -0.0, 16.98], [-2.5, -1.44, 17.59], [-0.77, 7.32, 18.42], [-0.96, 4.32, 18.42], [-3.26, 5.65, 18.42], [-0.0, 5.76, 19.26], [-2.5, 4.32, 19.87], [-6.72, 2.77, 20.71], [-1.53, 5.76, 20.71], [-6.72, 0.11, 20.71], [-2.5, -1.44, 21.54], [-7.49, 1.44, 22.15], [-3.26, 5.88, 22.99], [-0.96, 7.21, 22.99], [-3.26, -0.11, 22.99], [-7.48, 4.32, 23.75], [-2.52, -1.45, 24.33], [-1.79, 5.62, 25.18], [-6.52, 0.04, 25.2], [-4.21, -1.31, 25.21], [-0.07, 5.76, 25.95], [-2.53, 4.33, 26.66], [-0.77, 4.5, 27.39], [-5.79, 1.27, 27.76], [-0.6, 7.04, 27.31], [-2.35, -1.33, 27.98], [-4.65, -1.26, 41.03], [-3.15, 0.58, 40.97], [-3.15, 6.82, 40.53], [-3.15, 5.69, 39.08], [-4.65, -1.05, 38.66], [-3.15, 0.85, 38.36], [-3.15, -0.21, 36.89], [-3.15, 6.01, 36.54], [-4.65, -0.74, 36.18], [-4.65, -1.81, 34.73], [-3.15, 0.09, 34.37], [-3.14, 6.3, 34.02], [-4.65, 0.93, 32.56], [-4.66, -1.52, 32.3], [-3.15, 0.41, 31.85], [-3.16, -0.7, 30.48], [-4.67, 1.12, 29.94], [-4.66, -1.25, 30.0], [-1.66, 7.39, 41.03], [-0.16, 0.58, 40.97], [-0.16, 6.82, 40.53], [-0.16, 5.69, 39.08], [-1.66, 7.6, 38.66], [-0.16, 0.85, 38.36], [-0.16, 8.44, 36.89], [-0.16, 6.01, 36.54], [-1.65, -0.74, 36.18], [-1.65, 6.83, 34.73], [-0.16, 0.09, 34.36], [-0.16, 6.3, 34.02], [-1.65, 0.92, 32.55], [-1.64, 7.12, 32.22], [-0.16, 0.4, 31.82], [-0.16, 7.96, 30.41], [-1.63, 1.2, 29.72], [-1.66, 7.4, 29.9], [-6.15, 3.07, 41.03], [-4.65, 4.91, 40.97], [-4.65, 2.5, 40.53], [-4.65, 1.36, 39.08], [-6.15, 3.28, 38.66], [-4.65, 5.17, 38.36], [-4.65, 4.11, 36.89], [-4.65, 1.68, 36.54], [-6.15, 3.59, 36.18], [-6.15, 2.51, 34.73], [-4.65, 4.41, 34.36], [-4.64, 1.99, 34.01], [-6.15, -3.41, 32.55], [-6.15, 2.8, 32.25], [-4.64, 4.73, 31.85], [-4.64, 3.64, 30.45], [-6.12, -3.11, 29.84], [-6.13, 3.08, 29.97], [-0.16, 3.07, 41.03], [-6.15, 0.58, 40.97], [-6.15, -1.83, 40.53], [-6.15, -2.96, 39.08], [-0.16, 3.28, 38.66], [-6.15, 0.85, 38.36], [-6.15, -0.21, 36.89], [-6.15, -2.64, 36.54], [-0.16, 3.59, 36.18], [-0.16, 2.51, 34.73], [-6.15, 0.09, 34.37], [-6.15, -2.35, 34.02], [-0.16, 5.22, 32.58], [-0.17, 2.8, 32.23], [-6.15, 0.41, 31.87], [-6.14, -0.67, 30.47], [-0.11, 5.64, 29.22], [-0.13, 3.12, 29.9], [-3.15, 3.07, 41.03], [-1.66, 4.91, 40.97], [-1.66, 2.5, 40.53], [-1.65, 1.36, 39.08], [-3.15, 3.28, 38.66], [-1.65, 5.17, 38.36], [-1.65, 4.11, 36.89], [-1.66, 1.68, 36.54], [-3.15, 3.59, 36.18], [-3.15, 2.51, 34.73], [-1.66, 4.41, 34.37], [-1.66, 1.98, 34.01], [-3.14, 5.24, 32.55], [-3.14, 2.8, 32.16], [-1.66, 4.71, 31.83], [-1.64, 3.69, 30.37], [-3.18, 5.57, 29.92], [-3.14, 3.19, 29.64]], "relaxed_positions_A": [[-4.99, 0.0, 6.97], [-1.67, 2.76, 7.09], [-4.05, 1.5, 7.09], [-1.77, 0.06, 7.09], [-4.99, 2.88, 7.98], [-2.5, 1.44, 8.34], [-5.77, 1.54, 9.33], [-3.45, 2.88, 9.33], [-5.76, 4.22, 9.33], [-2.5, 4.32, 10.2], [-4.99, 2.88, 10.74], [-4.23, 1.33, 11.57], [-1.53, 0.0, 11.57], [-6.72, 3.0, 11.57], [-2.5, 1.44, 12.41], [-4.99, 0.0, 13.02], [-3.26, 0.11, 13.86], [-0.96, 1.44, 13.86], [-3.26, 2.77, 13.86], [-4.99, 2.88, 14.69], [-2.5, 1.44, 15.3], [-4.23, 4.21, 16.14], [-6.53, 2.88, 16.14], [-4.23, 1.55, 16.14], [-2.5, 4.32, 16.98], [-4.99, 2.88, 17.59], [-3.26, 3.0, 18.42], [-3.46, 0.0, 18.42], [-5.76, 1.33, 18.42], [-2.5, 1.44, 19.26], [-4.99, 0.0, 19.87], [-1.73, 2.77, 20.71], [-4.03, 1.44, 20.71], [-1.73, 0.11, 20.71], [-4.99, 2.88, 21.54], [-2.5, 1.44, 22.15], [-5.76, 1.55, 22.99], [-3.46, 2.88, 22.99], [-5.76, 4.21, 22.99], [-2.49, 4.33, 23.83], [-4.98, 2.9, 24.44], [-4.23, 1.4, 25.38], [-1.56, 0.02, 25.27], [-6.7, 2.97, 25.27], [-2.53, 1.48, 26.26], [-4.98, 0.05, 26.71], [-3.38, 0.27, 27.78], [-1.02, 1.33, 27.62], [-3.25, 2.81, 28.26], [-5.23, 3.1, 28.18], [-7.49, -4.32, 6.97], [-4.16, -1.56, 7.09], [-6.55, -2.82, 7.09], [-4.26, 4.39, 7.09], [-7.49, -1.44, 7.98], [-4.99, -2.88, 8.34], [-0.77, 1.54, 9.33], [-5.94, -1.44, 9.33], [-0.77, 4.22, 9.33], [-4.99, -0.0, 10.2], [-0.0, 2.88, 10.74], [-6.72, -3.0, 11.57], [-4.03, 4.32, 11.57], [-1.73, 3.0, 11.57], [-4.99, -2.88, 12.41], [-7.49, -4.32, 13.02], [-5.76, 4.44, 13.86], [-3.46, 5.76, 13.86], [-5.76, -1.55, 13.86], [0.0, 2.88, 14.69], [-4.99, -2.88, 15.3], [-6.72, -0.11, 16.14], [-1.53, 2.88, 16.14], [-6.72, -2.77, 16.14], [-4.99, 0.0, 16.98], [-7.49, -1.44, 17.59], [-5.76, -1.33, 18.42], [-5.95, 4.32, 18.42], [-0.77, 1.33, 18.42], [-4.99, -2.88, 19.26], [-7.49, -4.32, 19.87], [-4.23, -1.55, 20.71], [-6.53, -2.88, 20.71], [-4.23, 4.44, 20.71], [0.0, 2.88, 21.54], [-4.99, -2.88, 22.15], [-0.77, 1.55, 22.99], [-5.95, -1.44, 22.99], [-0.77, 4.21, 22.99], [-5.01, 0.01, 23.83], [0.01, 2.87, 24.43], [-6.69, -2.97, 25.28], [-4.08, 4.29, 25.42], [-1.7, 2.98, 25.3], [-4.96, -2.82, 26.29], [-7.53, 4.32, 26.56], [-5.96, 4.67, 27.65], [-3.41, 5.66, 27.79], [-5.74, -1.49, 27.56], [-7.54, -1.42, 27.84], [-2.5, 4.32, 6.97], [-6.66, 2.76, 7.09], [-1.56, 5.82, 7.09], [-6.76, 0.06, 7.09], [-2.5, 7.21, 7.98], [-0.0, 5.76, 8.34], [-3.27, 5.87, 9.33], [-0.95, 7.2, 9.33], [-3.27, -0.1, 9.33], [-0.0, 8.65, 10.2], [-2.5, -1.44, 10.74], [-1.73, 5.65, 11.57], [-6.53, 0.0, 11.57], [-4.23, -1.33, 11.57], [0.0, 5.76, 12.41], [-2.5, 4.32, 13.02], [-0.77, 4.44, 13.86], [-5.95, 1.44, 13.86], [-0.77, 7.09, 13.86], [-2.5, -1.44, 14.69], [-7.49, 1.44, 15.3], [-1.73, -0.11, 16.14], [-4.03, -1.44, 16.14], [-1.73, 5.88, 16.14], [0.0, 0.0, 16.98], [-2.5, -1.44, 17.59], [-0.77, 7.32, 18.42], [-0.96, 4.32, 18.42], [-3.26, 5.65, 18.42], [0.0, 5.76, 19.26], [-2.5, 4.32, 19.87], [-6.72, 2.77, 20.71], [-1.53, 5.76, 20.71], [-6.72, 0.11, 20.71], [-2.5, -1.44, 21.54], [-7.49, 1.44, 22.15], [-3.26, 5.88, 22.99], [-0.96, 7.21, 22.99], [-3.26, -0.11, 22.99], [-7.49, 4.33, 23.79], [-2.52, -1.4, 24.41], [-1.79, 5.66, 25.21], [-6.53, 0.02, 25.29], [-4.19, -1.3, 25.34], [-0.12, 5.76, 26.02], [-2.57, 4.18, 26.71], [-0.81, 4.53, 27.49], [-5.84, 1.32, 27.94], [-0.67, 7.05, 27.46], [-2.43, -1.33, 28.04], [-4.63, -1.29, 41.02], [-3.13, 0.55, 40.96], [-3.13, 6.78, 40.52], [-3.13, 5.65, 39.06], [-4.63, -1.09, 38.65], [-3.13, 0.81, 38.35], [-3.13, -0.25, 36.88], [-3.13, 5.97, 36.53], [-4.62, -0.78, 36.17], [-4.62, -1.85, 34.72], [-3.12, 0.05, 34.33], [-3.12, 6.26, 34.0], [-4.62, 0.86, 32.53], [-4.63, -1.6, 32.25], [-3.12, 0.36, 31.81], [-3.13, -0.79, 30.46], [-4.59, 1.04, 29.74], [-4.63, -1.3, 29.99], [-1.63, 7.35, 41.02], [-0.13, 0.55, 40.96], [-0.13, 6.78, 40.52], [-0.13, 5.65, 39.06], [-1.63, 7.56, 38.65], [-0.13, 0.81, 38.35], [-0.13, 8.4, 36.88], [-0.13, 5.97, 36.53], [-1.63, -0.78, 36.17], [-1.63, 6.8, 34.72], [-0.13, 0.04, 34.34], [-0.13, 6.26, 34.0], [-1.63, 0.86, 32.54], [-1.62, 7.06, 32.21], [-0.13, 0.35, 31.81], [-0.14, 7.93, 30.41], [-1.64, 1.16, 29.65], [-1.63, 7.38, 29.89], [-6.12, 3.03, 41.02], [-4.63, 4.87, 40.96], [-4.63, 2.46, 40.52], [-4.63, 1.32, 39.06], [-6.12, 3.24, 38.65], [-4.62, 5.14, 38.35], [-4.62, 4.08, 36.88], [-4.63, 1.64, 36.53], [-6.12, 3.55, 36.17], [-6.12, 2.47, 34.72], [-4.62, 4.37, 34.34], [-4.62, 1.95, 33.98], [-6.12, -3.48, 32.55], [-6.13, 2.73, 32.21], [-4.63, 4.66, 31.83], [-4.64, 3.58, 30.42], [-6.09, -3.13, 29.64], [-6.14, 3.11, 29.93], [-0.13, 3.03, 41.02], [-6.12, 0.55, 40.96], [-6.12, -1.86, 40.52], [-6.12, -3.0, 39.06], [-0.13, 3.24, 38.65], [-6.12, 0.81, 38.35], [-6.12, -0.25, 36.88], [-6.12, -2.68, 36.53], [-0.13, 3.55, 36.17], [-0.13, 2.47, 34.72], [-6.12, 0.05, 34.35], [-6.13, -2.39, 34.0], [-0.13, 5.16, 32.58], [-0.13, 2.74, 32.18], [-6.12, 0.35, 31.83], [-6.12, -0.71, 30.43], [-0.11, 5.59, 29.2], [-0.12, 3.1, 29.84], [-3.13, 3.03, 41.02], [-1.63, 4.87, 40.96], [-1.63, 2.46, 40.52], [-1.63, 1.32, 39.06], [-3.13, 3.24, 38.65], [-1.63, 5.14, 38.35], [-1.63, 4.08, 36.88], [-1.63, 1.64, 36.53], [-3.13, 3.55, 36.17], [-3.13, 2.47, 34.72], [-1.63, 4.37, 34.34], [-1.63, 1.95, 33.98], [-3.12, 5.17, 32.54], [-3.12, 2.74, 32.12], [-1.62, 4.66, 31.83], [-1.62, 3.62, 30.39], [-3.15, 5.5, 29.88], [-3.13, 3.12, 29.68]], "largest_force_eV_per_A": 0.065}, "notes_on_the_results": {"warnings": ["The slab of Fe₂O₃ carries a field, by which its levels are put 0.29 eV lower at the interface than in its middle. The values are less sure for that."]}, "run_times": ["structure search with the learned potential PET-MAD and D3 (240 atoms): 410 s on 16 vCPUs (Intel Xeon).", "r²SCAN+rVV10 potentials and edges of a bulk crystal in our DFT code (10 atoms): 8 s on 16 vCPUs (AMD EPYC).", "HSE06 band edges of a bulk crystal in our DFT code (10 atoms): 16 s on 16 vCPUs (AMD EPYC).", "r²SCAN+rVV10 relaxation of a slab in our DFT code, 5 runs (90 to 240 atoms): 85 to 4,033 s each on 16 vCPUs (AMD EPYC, Intel Xeon).", "r²SCAN+rVV10 single point of a slab in our DFT code, 2 runs (150 to 240 atoms): 361 to 1,675 s each on 60 vCPUs (Intel Xeon).", "r²SCAN+rVV10 single point of a slab in our DFT code (90 atoms): 82 s on 16 vCPUs (Intel Xeon)."]}